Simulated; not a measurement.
{"series": "Clusters of 6 atoms on α-cristobalite SiO₂(101) with 4.9 Si–H per nm²", "what_changes": "the metal", "about": "These values are gathered from the members' own records, and the series may have further members that aren't given here. A pair of members is compared in the methods that have both. The methods disagree on it if two put it in opposite orders, each by more than any stated margin, and it's otherwise too close to tell if one is within that margin. Signs are counted likewise. A percentage is null where the mean size is within the margin. Agreement between methods doesn't show that they're right.", "quantities": [{"quantity": "binding per atom, against lone adatoms, in eV", "methods_and_checks": ["Slab DFT in our DFT code, on the lowest flat and heaped clusters that a search with learned potentials and DFT found. Each semilocal method relaxed those, and any hybrid's or VASP's values are single points. A positive binding is a gain. One that breaks or much stretches a bond of the slab counts as reacted, and is used only where no other was found, or where most clusters react. A cluster is heaped if an atom sits on top of others, or stands over 1.2 Å above one and clearly further from the slab, so an upright one counts. Any other is called flat, and can be tilted, puckered or even three-dimensional. Either may be a saddle. This method missed our own marks against measurements. In r²SCAN+rVV10, dimers' binding on metals had a median error of 47% (0.09 eV; always guessing the measured median gives 34%), too strong in 6 of 14, with the right sign in 10 of 11 changes over 0.1 eV. Lone atoms' binding, nearly all on metals, had a median error of 26% (0.53 eV; always guessing the measured median gives 15%), too strong in 21 of 26, with the right sign in 48 of 62 changes over 0.1 eV. Whether the flat cluster of six is the lower gave the observed wetting in 50 of 59 pairs, and wrongly said 'wets' in 9 and 'does not wet' in 0, while guessing that metals alone are wetted gets 50. No nitride, silica or passivated face was among these. The search can miss a form's lowest cluster, and the slab, its mesh or a sheet's cell can be too small. A search of twice the effort from another seed, on 25 random pairs whose surface mostly stays intact, ended over 0.1 eV lower for 8 of 129 structures and as much higher for 1 (by at most 1.2 eV, or 11% of that one's binding against free atoms). It found 6 forms that the first hadn't, and missed 3. With a denser mesh (and a metal one layer thicker) or a wider sheet, the binding per atom of 12 clusters of four against free atoms moved by at most 0.09 eV (2%). Heaped less flat moved by at most 0.11 eV (10% of its mean size), but for one case whose new search missed the lowest heap, by 2.0 eV."], "members": [{"member": "Co", "note": "A reacted structure lies 1.1 eV lower in r²SCAN+rVV10. Its own record lists doubts.", "r²SCAN+rVV10": 2.22, "HSE06+D3(BJ)": 1.7}, {"member": "Cu", "note": "Its flat form's atoms differ in height by 1.2 Å, so that form isn't a level layer. A reacted structure lies 0.7 eV lower in r²SCAN+rVV10. Its own record lists doubts.", "r²SCAN+rVV10": 2.09, "PBEsol": 2.3, "rev-vdW-DF2": 1.9, "HSE06+D3(BJ)": 1.78}, {"member": "Mo", "note": "A reacted structure lies 3.4 eV lower in r²SCAN+rVV10. Its own record lists doubts.", "r²SCAN+rVV10": 2.55, "PBEsol": 3.87, "rev-vdW-DF2": 3.52, "HSE06+D3(BJ)": 2.23}], "agreement": {"margin": 0.04, "all methods": {"on_each_member's_sign": {"agree": 3, "disagree": 0}, "on_each_pair's_order": {"agree": 2, "disagree": 1}}, "HSE06+D3(BJ) against r²SCAN+rVV10": {"on_each_member's_sign": {"agree": 3, "disagree": 0}, "on_each_pair's_order": {"agree": 2, "disagree": 1}, "mean_difference": -0.383, "mean_absolute_difference_as_percent_of_the_mean_size": 16.8, "mean_absolute_difference_in_changes_between_members_as_percent_of_their_mean_size": 45.7}, "PBEsol against r²SCAN+rVV10": {"on_each_member's_sign": {"agree": 2, "disagree": 0}, "on_each_pair's_order": {"agree": 1, "disagree": 0}, "mean_difference": 0.765, "mean_absolute_difference_as_percent_of_the_mean_size": 33.0, "mean_absolute_difference_in_changes_between_members_as_percent_of_their_mean_size": 241.3}, "rev-vdW-DF2 against r²SCAN+rVV10": {"on_each_member's_sign": {"agree": 2, "disagree": 0}, "on_each_pair's_order": {"agree": 1, "disagree": 0}, "mean_difference": 0.39, "mean_absolute_difference_as_percent_of_the_mean_size": 25.0, "mean_absolute_difference_in_changes_between_members_as_percent_of_their_mean_size": 252.2}}}, {"quantity": "energy per atom over the bulk metal, in eV", "methods_and_checks": ["Slab DFT in our DFT code, on the lowest flat and heaped clusters that a search with learned potentials and DFT found. Each semilocal method relaxed those, and any hybrid's or VASP's values are single points. A positive binding is a gain. One that breaks or much stretches a bond of the slab counts as reacted, and is used only where no other was found, or where most clusters react. A cluster is heaped if an atom sits on top of others, or stands over 1.2 Å above one and clearly further from the slab, so an upright one counts. Any other is called flat, and can be tilted, puckered or even three-dimensional. Either may be a saddle. This method missed our own marks against measurements. In r²SCAN+rVV10, dimers' binding on metals had a median error of 47% (0.09 eV; always guessing the measured median gives 34%), too strong in 6 of 14, with the right sign in 10 of 11 changes over 0.1 eV. Lone atoms' binding, nearly all on metals, had a median error of 26% (0.53 eV; always guessing the measured median gives 15%), too strong in 21 of 26, with the right sign in 48 of 62 changes over 0.1 eV. Whether the flat cluster of six is the lower gave the observed wetting in 50 of 59 pairs, and wrongly said 'wets' in 9 and 'does not wet' in 0, while guessing that metals alone are wetted gets 50. No nitride, silica or passivated face was among these. The search can miss a form's lowest cluster, and the slab, its mesh or a sheet's cell can be too small. A search of twice the effort from another seed, on 25 random pairs whose surface mostly stays intact, ended over 0.1 eV lower for 8 of 129 structures and as much higher for 1 (by at most 1.2 eV, or 11% of that one's binding against free atoms). It found 6 forms that the first hadn't, and missed 3. With a denser mesh (and a metal one layer thicker) or a wider sheet, the binding per atom of 12 clusters of four against free atoms moved by at most 0.09 eV (2%). Heaped less flat moved by at most 0.11 eV (10% of its mean size), but for one case whose new search missed the lowest heap, by 2.0 eV."], "members": [{"member": "Co", "note": "A reacted structure lies 1.1 eV lower in r²SCAN+rVV10. Its own record lists doubts.", "r²SCAN+rVV10": 2.24}, {"member": "Cu", "note": "Its flat form's atoms differ in height by 1.2 Å, so that form isn't a level layer. A reacted structure lies 0.7 eV lower in r²SCAN+rVV10. Its own record lists doubts.", "r²SCAN+rVV10": 1.7, "PBEsol": 1.56, "rev-vdW-DF2": 1.53}, {"member": "Mo", "note": "A reacted structure lies 3.4 eV lower in r²SCAN+rVV10. Its own record lists doubts.", "r²SCAN+rVV10": 3.2, "PBEsol": 3.13, "rev-vdW-DF2": 3.03}], "agreement": {"margin": 0.04, "all methods": {"on_each_member's_sign": {"agree": 2, "disagree": 0}, "on_each_pair's_order": {"agree": 1, "disagree": 0}}, "PBEsol against r²SCAN+rVV10": {"on_each_member's_sign": {"agree": 2, "disagree": 0}, "on_each_pair's_order": {"agree": 1, "disagree": 0}, "mean_difference": -0.105, "mean_absolute_difference_as_percent_of_the_mean_size": 4.3, "mean_absolute_difference_in_changes_between_members_as_percent_of_their_mean_size": 4.7}, "rev-vdW-DF2 against r²SCAN+rVV10": {"on_each_member's_sign": {"agree": 2, "disagree": 0}, "on_each_pair's_order": {"agree": 1, "disagree": 0}, "mean_difference": -0.17, "mean_absolute_difference_as_percent_of_the_mean_size": 6.9, "mean_absolute_difference_in_changes_between_members_as_percent_of_their_mean_size": 0.0}}}]}